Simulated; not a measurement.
{"formula": "CaIr2ZnSi", "space_group": "P4/nmm", "property": "plasma frequency and Fermi velocity", "method": {"name": "r²SCAN", "program": "The DFT code and BoltzTraP2 26.3.1", "known_error": "In our tests on 28 metals, its plasma frequencies missed the measured ones by 13% in the median and were mostly too high, most of all in the magnets Fe and FeSn, at 1.7 and 2.6 times the measured."}, "notes": ["BoltzTraP2 interpolated the bands from 135 irreducible k-points. The sums over the Fermi surface are at 300 K, without spin–orbit coupling. The plasma frequency is Drude's, unscreened. All electrons are taken to have one mean free path λ, which isn't calculated. Correlations that make electrons heavier are left out."], "structure": {"origin_choice": 2, "cell": {"a": 4.101, "c": 10.149}, "sites": [["Ca", "2c", 0.25, 0.25, 0.2533], ["Ir", "2a", 0.75, 0.25, 0], ["Ir", "2c", 0.25, 0.25, 0.6498], ["Zn", "2b", 0.75, 0.25, 0.5], ["Si", "2c", 0.25, 0.25, 0.878]], "relaxed_in": "r²SCAN", "starting_structure": "a guess, made by putting other elements into another crystal's structure, and relaxing or resizing it with learned potentials"}, "values": {"plasma_frequency_eV": 3.43, "rms_fermi_velocity_1e5_m_per_s": 5.85, "resistivity_times_mean_free_path_1e-16_ohm_m2": 25.1, "lowest_plasma_frequency_eV": 3.35, "highest_plasma_frequency_eV": 3.46, "resistivity_times_mean_free_path_along_best_axis_1e-16_ohm_m2": 24.2, "resistivity_times_mean_free_path_along_worst_axis_1e-16_ohm_m2": 27.2}, "ground_state": {"method": "r²SCAN", "program": "dft", "energy_above_hull_meV_per_atom": 0, "magnetic_order": "none"}, "notes_on_the_results": {"notes": ["The plasma frequency is 3.46 eV in the ab plane and 3.35 along c, with a root mean square of 3.43. On their own k-mesh, these sums have 0.22 states per eV and atom at the Fermi level.", "The resistivity times λ is 24.2 × 10⁻¹⁶ Ω m² in the ab plane and 27.2 along c, with a harmonic mean of 25.1."]}, "run_times": {"this_property": ["r²SCAN single point with band energies (10 atoms, 256 k-points, bands at 56 k-points): 16 s on 4 vCPUs (AMD EPYC).", "r²SCAN single point with band energies, 2 runs (10 atoms, 256 k-points): 10 s (bands at 320 k-points) and 11 s (bands at 135 k-points) on 16 vCPUs (AMD EPYC).", "BoltzTraP2, band interpolation and Boltzmann transport, 2 runs (10 atoms, 7 bands): 4 s (56 irreducible k-points) and 4 s (135 irreducible k-points) on 4 vCPUs (Intel Xeon).", "Together these used 7.2 vCPU-minutes."]}}